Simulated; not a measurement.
{"film": "amorphous In–Hf–Zn oxide (In:Hf:Zn = 3:1:2)", "defect": "one H in an oxygen vacancy", "series": "Single H atoms in oxygen vacancies in amorphous In–Hf–Zn oxide (In:Hf:Zn = 3:1:2), from site to site", "method": "Plane-wave PAW DFT in our DFT code, at the one k-point (¼, ¼, ¼) and at the film's own fixed lattice. r²SCAN found the structures, with the middle of a smooth cutoff at 330 eV in the searches and then at 540 eV. HSE06, DD-PBE0 and HISS are single points at those structures, at 510 eV. DD-PBE0 has 1/ε∞ = 0.251 of exact exchange, by the film's calculated ε∞, and HISS is a double range-separated hybrid. An even number of electrons was relaxed without spin, and then tested for a lower magnetic state in r²SCAN, but in the hybrids only at saddles with a narrow gap. \"HSE06, relaxed\" is no single point, but has each structure converged again in HSE06. At each charge DFT relaxed starting structures about the site, and for a full shell that stayed there a learned potential proposed more. The lowest form at the site was taken, which needn't be the lowest in the cell. Where hops were searched, it then settled, step by step, into any lower minimum that it reaches with its electrons kept, either over less than 0.2 eV or, if that minimum is no hop away, by a way no higher than its lowest hop. Values are for the settled form unless they say otherwise. Only forms with the H on metal were searched, and a hydroxyl beside trapped electrons may lie lower, as one did by 1.1 eV in r²SCAN in a cell of amorphous SnO₂. Further electrons count as the defect's if a metal within 4.2 Å of the H has a good share of them, so their trap may be a new bond beside it. Some starts at −1 moved metals, an O or the H by 1 to 3 Å to make room for one, and how fast such a form arises is unknown. The learned potential followed up only the first round of those starts, and only where that gave a new or lower form. A hop moves an O or H by over 1.5 Å to another site, or changes what an H is bonded to. It keeps any trapped electrons at every minimum and saddle on its way, and in r²SCAN has a barrier back of at least 0.15 eV. Its barrier is r²SCAN's highest saddle over the start, with no zero-point energy or correction for images. Where it has several, those within 0.1 eV of that one were tested too, and some lower ones, as where its prefactor is large. Its rate adds the waiting time over any of them that lengthens the wait by a quarter or more in some method. An untested one may still be the slowest. A rate is along that one way, and counts no time in any minimum but the start. A hop's end may fall further. A single hop may be undone, so these aren't the activation energies of diffusion. Climbing-image nudged elastic bands (NEBs) ran towards the likeliest neighbouring minima. A saddle was sought at each hump, and any that converged was relaxed down both sides, until saddles, or NEBs with no hump, joined the two ends, or a few rounds had run. The lowest hops found are given, with each sort of end in turn. Rates are from harmonic transition-state theory with quantum modes and no thermal expansion, times Skodje and Truhlar's tunnelling factor for a parabolic barrier. A prefactor is one saddle's rate divided by exp(−barrier/kT), so it includes the zero-point energy, which the barrier leaves out. Every method's rate has r²SCAN's prefactor, in which any other mode within 15 cm⁻¹ of zero counts as 15. The modes are the whole cell's, at the lower cutoff. Structures and charges are r²SCAN's. A metal counts as bonded to O and to H within 2.65 and 2.45 Å for In, 2.75 and 2.45 Å for Hf and 2.5 and 2.25 Å for Zn. A bond to O is broken or made if it passes that by 0.15 Å on both sides. Coordinates are in Å from the O, the vacant site, the H or the middle of two H.", "film's_making": "The film is modelled by 6 cubic and periodic cells of 145 atoms, with no surface and no hydrogen of their own. They're fully oxidised (In at +3, Hf at +4, Zn at +2), so no cation dopes them, and they have no carriers. A learned potential cooled each from a melt, at 30 K/ps from 1,900 to 700 K, at no pressure. Its cations began mixed at random, and cells so small can't show whether they would separate. 1 more of this film's cells was dropped for beginning to crystallise. r²SCAN relaxed the cells to zero pressure, though a cube keeps a shear stress, mostly of 1 to 2 GPa, and aged them: it put a vacancy (neutral, and +2) or a proton at each O, or a hydride beside each metal atom, relaxed, undid that and relaxed again, and kept forms that were over 0.04 eV lower with no O–O or metal–metal bond. A wider search can still find lower ones. A sputtered or ALD film isn't made so, and its structure may differ.", "known_errors": "A random sample of defects was repeated, across some tens of amorphous oxides of In or Sn with various other cations. At the same structures, 55 r²SCAN barriers differed in VASP by 0.04 eV (root mean square; 5% of their mean). Against the RPA at the same structures, 227 barriers differed by 14% of their mean in r²SCAN, 8% in HSE06, 7% in DD-PBE0 and 18% in HISS (root mean squares). On average r²SCAN's were 7% lower, and HISS's 7% higher. The following tests are of the same methods in amorphous In–Ga–Zn oxides, and not in this film. At 34 sites r²SCAN's search was repeated with twice the effort and another seed. Of their 50 lowest barriers, 37 stayed within 0.05 eV. The rest moved by a median of 24%, and three several-fold, mostly as the defect began in another form. At the full cutoff and with opposite finite differences, 12 hops' r²SCAN prefactors moved by 0.08 of a decade (root mean square; 20%), but the harmonic approximation itself wasn't tested. Converged again in cells eight times as large, in r²SCAN at the lower cutoff, 61 barriers moved by 0.10 eV (root mean square; 12% of their mean), and most where the defect rearranges the film widely. Nine more had saddles whose filled level lay over r²SCAN's conduction edge or within 0.3 eV of it, and at least four of those ionised. Even with their electrons kept at the defect, the nine fell by 25% on average (17% in HSE06 at those structures), and two by over 75%.", "lab_check": "Nothing that this method gives for defects in this film has been checked against measurements. Against six measured amorphous oxides with Sn or Mg, HSE06's gaps were on average 31% too narrow, and HISS's and DD-PBE0's 12 and 15% off (root mean squares). What follows is of the same method in oxides of In, Ga and Zn alone. We found no measured barrier or rate that is known to be this defect's, so these values are unchecked. Models of films' anneals and transistors' drift that were built on like calculations have missed their tests against measurements.", "cell": {"atoms": "In30 Hf10 Zn20 O85", "side_Å": 12.21, "film's_density_g/cm³": 7.16}, "site": "cell 2, site 99 (In4), an O that was chosen at random, apart from its cell's others", "charges": [{"charge": "+1", "start": {"vacant_O_site_in_the_perfect_film": {"its_metals_(and_how_many_O_each_has)": "In at 2.14 Å (5 O), In at 2.17 Å (6 O), In at 2.34 Å (6 O), In at 2.48 Å (6 O)", "Bader_charge_e": -1.29, "electron's_potential_energy_over_the_mean_at_O_eV": -0.26}, "hydrogen_is": "H on metal", "hydrogen": [{"nearest_O_Å": 2.712, "its_metals": "In at 1.83 Å (4 O), In at 2.09 Å (5 O)", "Bader_charge_e": -0.47}]}, "search": "61 relaxations at neighbouring places, 29 NEBs and 35 saddles", "hops": [{"hop": "the O about the H rearrange", "saddles_on_the_way": 2, "H_moves_Å": [0.53], "film's_change": {"furthest_move": "O by 1.54 Å", "move_over_0.5_Å": "8 O, 1 Zn and 2 In", "bonds_broken": "2 In–O, 2 Hf–O and 4 Zn–O", "bonds_made": "4 In–O and 3 Zn–O"}, "saddle": {"its_unstable_mode_moves_most": "O", "hydrogen": [{"nearest_O_Å": 2.84, "its_metals": "In at 1.85 Å (4 O), In at 2.00 Å (5 O)", "Bader_charge_e": -0.46}], "moving_O's_metals": "In at 1.99 Å (5 O), In at 2.00 Å (5 O), In at 2.31 Å (6 O)", "atoms_within_3.5_Å_of_the_moving_O_xyz": "O 0.00 0.00 0.00; In -1.75 -0.95 -0.04; In 1.86 -0.58 -0.47; In 0.15 2.30 0.23; O -1.44 -0.45 2.21; O -1.04 1.93 -1.54; O 2.09 1.62 -0.55; O 0.50 1.48 2.32; In 0.63 -0.79 2.64; H 1.39 -2.47 -0.01; O 2.51 -0.38 1.61; O -1.81 -0.94 -2.22; Hf -0.47 0.40 -2.97; O 1.43 -0.42 -2.65; O -3.40 0.32 -0.12; O -1.80 2.77 1.11", "imaginary_wavenumber_cm⁻¹": 90}, "end": {"hydrogen_is": "H on metal", "hydrogen": [{"nearest_O_Å": 2.211, "its_metals": "In at 1.75 Å (4 O), In at 2.05 Å (5 O)", "Bader_charge_e": -0.41}]}, "end_over_the_start_eV": {"r²SCAN": 0.12, "HSE06": 0.01, "DD-PBE0": 0.0, "HISS": -0.16, "HSE06, relaxed": 0.0}, "barrier_eV": {"HSE06": 0.29, "DD-PBE0": 0.29, "HISS": 0.2, "HSE06, relaxed": 0.29}, "barrier's_range_across_methods": {"eV": 0.13, "percent_of_their_mean": 45}, "zero-point_change_eV": 0.03, "rates": {"100 °C": {"prefactor_THz": 0.68, "log10_of_the_rate_per_second": {"r²SCAN": 7.5, "HSE06": 7.9, "DD-PBE0": 7.9, "HISS": 9.2, "HSE06, relaxed": 7.9}, "range_in_decades": 1.7, "H's_rate_over_D's": 1.0}, "250 °C": {"prefactor_THz": 0.82, "log10_of_the_rate_per_second": {"r²SCAN": 8.8, "HSE06": 9.1, "DD-PBE0": 9.1, "HISS": 10.0, "HSE06, relaxed": 9.1}, "range_in_decades": 1.2, "H's_rate_over_D's": 1.0}, "400 °C": {"prefactor_THz": 0.89, "log10_of_the_rate_per_second": {"r²SCAN": 9.5, "HSE06": 9.8, "DD-PBE0": 9.8, "HISS": 10.5, "HSE06, relaxed": 9.8}, "range_in_decades": 0.9, "H's_rate_over_D's": 1.0}}}, {"hop": "from H on metal to a hydroxyl", "saddles_on_the_way": 2, "H_moves_Å": [2.45], "film's_change": {"furthest_move": "O by 0.89 Å", "move_over_0.5_Å": "7 O, 1 Zn and 1 In", "bonds_broken": "3 In–O, 1 Hf–O and 4 Zn–O", "bonds_made": "2 In–O and 3 Zn–O"}, "saddle": {"its_unstable_mode_moves_most": "H", "hydrogen": [{"nearest_O_Å": 1.387, "next_O_Å": 2.95, "between_those_O_Å": 3.16, "nearest_O's_metals": "In at 2.01 Å (5 O), In at 2.03 Å (5 O), Hf at 2.41 Å (7 O)", "its_metals": "In at 1.96 Å (4 O), In at 2.21 Å (5 O)", "Bader_charge_e": 0.03}], "imaginary_wavenumber_cm⁻¹": 1212}, "end": {"hydrogen_is": "a hydroxyl", "hydrogen": [{"nearest_O_Å": 1.001, "next_O_Å": 1.78, "between_those_O_Å": 2.74, "nearest_O's_metals": "In at 2.07 Å (5 O), In at 2.15 Å (4 O), Hf at 2.33 Å (7 O)", "Bader_charge_e": 0.63}], "trapped_electrons": {"of_the_highest_filled_level": "In with 4 O has 23% (and gains 0.67 e), In with 4 O has 14% (and gains 0.42 e)", "closest_of_those_metals": "In–In at 2.87 Å, against 3.37 in the perfect film"}}, "end_over_the_start_eV": {"r²SCAN": 0.16, "HSE06": 0.0, "DD-PBE0": 0.01, "HISS": 0.12, "HSE06, relaxed": 0.0}, "barrier's_range_across_methods": {"eV": 0.12, "percent_of_their_mean": 10}, "zero-point_change_eV": -0.04, "rates": {"100 °C": {"prefactor_THz": 44.0, "log10_of_the_rate_per_second": {"r²SCAN": -3.2, "HSE06": -1.9, "DD-PBE0": -2.1, "HISS": -3.5, "HSE06, relaxed": -1.9}, "range_in_decades": 1.6, "H's_rate_over_D's": 3.4}, "250 °C": {"prefactor_THz": 18.0, "log10_of_the_rate_per_second": {"r²SCAN": 1.3, "HSE06": 2.2, "DD-PBE0": 2.1, "HISS": 1.1, "HSE06, relaxed": 2.2}, "range_in_decades": 1.1, "H's_rate_over_D's": 2.1}, "400 °C": {"prefactor_THz": 13.0, "log10_of_the_rate_per_second": {"r²SCAN": 3.8, "HSE06": 4.5, "DD-PBE0": 4.4, "HISS": 3.6, "HSE06, relaxed": 4.5}, "range_in_decades": 0.9, "H's_rate_over_D's": 1.7}}}, {"hop": "from H on metal to a hydroxyl", "saddles_on_the_way": 1, "H_moves_Å": [2.82], "film's_change": {"furthest_move": "Zn by 0.86 Å", "move_over_0.5_Å": "1 Zn and 1 In", "bonds_broken": "1 In–O and 1 Zn–O", "bonds_made": "1 In–O and 2 Zn–O"}, "saddle": {"its_unstable_mode_moves_most": "H", "hydrogen": [{"nearest_O_Å": 1.479, "its_metals": "In at 1.97 Å (4 O)", "Bader_charge_e": -0.03}], "imaginary_wavenumber_cm⁻¹": 1214}, "end": {"hydrogen_is": "a hydroxyl", "hydrogen": [{"nearest_O_Å": 0.978, "next_O_Å": 2.05, "between_those_O_Å": 3.02, "nearest_O's_metals": "Zn at 2.05 Å (5 O), In at 2.24 Å (5 O), In at 2.33 Å (6 O)", "Bader_charge_e": 0.57}], "trapped_electrons": {"of_the_highest_filled_level": "In with 4 O has 28% (and gains 0.77 e), In with 5 O has 13% (and gains 0.34 e)", "closest_of_those_metals": "In–In at 2.90 Å, against 3.37 in the perfect film"}}, "end_over_the_start_eV": {"r²SCAN": 0.07, "HSE06": 0.02, "DD-PBE0": 0.03, "HISS": 0.25, "HSE06, relaxed": 0.01}, "barrier_eV": {"HSE06": 1.5, "DD-PBE0": 1.52, "HISS": 1.73, "HSE06, relaxed": 1.5}, "barrier's_range_across_methods": {"eV": 0.23, "percent_of_their_mean": 15}, "zero-point_change_eV": -0.05, "rates": {"100 °C": {"prefactor_THz": 110.0, "log10_of_the_rate_per_second": {"r²SCAN": -6.4, "HSE06": -6.2, "DD-PBE0": -6.5, "HISS": -9.3, "HSE06, relaxed": -6.2}, "range_in_decades": 3.1, "H's_rate_over_D's": 3.2}, "250 °C": {"prefactor_THz": 46.0, "log10_of_the_rate_per_second": {"r²SCAN": -0.9, "HSE06": -0.8, "DD-PBE0": -1.0, "HISS": -3.0, "HSE06, relaxed": -0.8}, "range_in_decades": 2.2, "H's_rate_over_D's": 2.0}, "400 °C": {"prefactor_THz": 33.0, "log10_of_the_rate_per_second": {"r²SCAN": 2.2, "HSE06": 2.3, "DD-PBE0": 2.1, "HISS": 0.6, "HSE06, relaxed": 2.3}, "range_in_decades": 1.7, "H's_rate_over_D's": 1.7}}}]}], "note_on_the_runs": "A run of rough relaxations has up to four, with the time of all and the steps of the longest.", "run_times": ["rough r²SCAN relaxations of a search, in our DFT code, 22 runs (145 atoms): 410 to 1,689 s each on 4 vCPUs (AMD EPYC, Intel Xeon).", "rough r²SCAN bands, with their saddles and descents, in our DFT code, 29 runs (145 atoms): 149 to 6,839 s each on 4 vCPUs (AMD EPYC, Intel Xeon).", "r²SCAN saddle search and single point, in our DFT code, 3 runs (145 atoms): 259 to 377 s each on 8 vCPUs (AMD EPYC).", "single points in HSE06, DD-PBE0, HISS, with the search for lower states, in our DFT code, 6 runs (145 atoms): 46 to 57 s each on one H100.", "HSE06 saddle search and single point, in our DFT code, 3 runs (145 atoms): 31 to 44 s each on one H100.", "r²SCAN relaxation and single point, in our DFT code, 3 runs (145 atoms): 253 to 400 s each on 8 vCPUs (AMD EPYC).", "HSE06 relaxation and single point, in our DFT code, 3 runs (145 atoms): 25 to 26 s each on one H100.", "the whole cell's rough r²SCAN force constants, by finite differences, in our DFT code, 4 runs (145 atoms): 136 to 149 s each on one H100."]}